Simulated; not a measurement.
{"series": "Single impacts of an atom at 25 eV on a free monolayer of h-BN, along the normal, aimed at point 1 of an evenly scattered sequence", "what_changes": "the projectile", "about": "These values are gathered from the members' own records, and the series may have further members that aren't given here. A pair of members is compared in the methods that have both. The methods disagree on it if two put it in opposite orders, each by more than any stated margin, and it's otherwise too close to tell if one is within that margin. Signs are counted likewise. A percentage is null where the mean size is within the margin. Agreement between methods doesn't show that they're right.", "quantities": [{"quantity": "the share of its energy that the projectile takes away, in %", "methods_and_checks": ["Each value is from one trajectory of a neutral atom into a slab at rest, by Born–Oppenheimer dynamics in VASP in the functional that is named. It hasn't been checked against measurements. The periodic cells are small, which can change what leaves and the damage. Such cells were tested against much larger ones with Ar, on a learned potential. Where either cell lost an atom off its top, both lost as many in about 70%. The counts of broken bonds differed by 28% of their mean. Bonds are judged by distance."], "members": [{"member": "H", "note": "In r²SCAN: The H goes right through the slab, and keeps 20.85 eV (83.4% of its energy). Nothing else leaves within 87 fs. No bond is left broken or new.", "r²SCAN": 83.4}, {"member": "O", "note": "In r²SCAN: The O stays, and once relaxed lies 0.2 Å beneath the host's top, bonded to 3 B (1.43 to 1.74 Å). Nothing leaves within 307 fs. Once relaxed, atoms of the slab that have moved by over 1 Å: 1 N (it began level with the host's top). The furthest move is 2.42 Å. Bonds between its remaining atoms that are broken: 2 B–N. New ones: none. Its own record lists a doubt.", "r²SCAN": 0.0}, {"member": "F", "note": "In r²SCAN: The F stays, and once relaxed lies 2.4 Å above the host's top, bonded to 1 B (1.43 Å). Nothing leaves within 449 fs. Once relaxed, the slab's remaining atoms are within 0.7 Å of their places, and no bond between them is broken or new.", "r²SCAN": 0.0}, {"member": "Ne", "note": "In r²SCAN: The Ne is reflected, and keeps 1.40 eV (5.6% of its energy). Nothing else leaves within 212 fs. No bond is left broken or new.", "r²SCAN": 5.6}, {"member": "Cl", "note": "In r²SCAN: The Cl is reflected, but lacks 0.14 eV along the normal to get away, and so would fall back, which wasn't followed. Nothing else leaves within 375 fs. No bond is left broken or new. Its own record lists a doubt.", "r²SCAN": 0.0}, {"member": "Ar", "note": "In r²SCAN: The Ar is reflected, and keeps 1.08 eV (4.3% of its energy). Nothing else leaves within 192 fs. No bond is left broken or new.", "r²SCAN": 4.3}, {"member": "Kr", "note": "In r²SCAN: The Kr is reflected, and keeps 1.48 eV (5.9% of its energy). Nothing else leaves within 262 fs. No bond is left broken or new.", "r²SCAN": 5.9}, {"member": "Xe", "note": "It's left out, since part of the rebound probably comes from the small cell. Its own record lists a doubt."}]}, {"quantity": "the projectile's greatest depth beneath the host's highest atom, in Å", "methods_and_checks": ["Each value is from one trajectory of a neutral atom into a slab at rest, by Born–Oppenheimer dynamics in VASP in the functional that is named. It hasn't been checked against measurements."], "members": [{"member": "H", "note": "It goes right through the slab."}, {"member": "O", "note": "Its own record lists a doubt.", "r²SCAN": 1.64}, {"member": "F", "r²SCAN": 0.63}, {"member": "Ne", "r²SCAN": -0.73}, {"member": "Cl", "note": "Its own record lists a doubt.", "r²SCAN": -0.18}, {"member": "Ar", "r²SCAN": -0.79}, {"member": "Kr", "r²SCAN": -0.42}, {"member": "Xe", "note": "Its own record lists a doubt.", "r²SCAN": -0.4}]}, {"quantity": "the greatest kinetic energy of any of the slab's atoms, in eV", "methods_and_checks": ["Each value is from one trajectory of a neutral atom into a slab at rest, by Born–Oppenheimer dynamics in VASP in the functional that is named. It hasn't been checked against measurements."], "members": [{"member": "H", "r²SCAN": 1.85}, {"member": "O", "note": "Its own record lists a doubt.", "r²SCAN": 11.34}, {"member": "F", "r²SCAN": 9.99}, {"member": "Ne", "r²SCAN": 9.58}, {"member": "Cl", "note": "Its own record lists a doubt.", "r²SCAN": 8.45}, {"member": "Ar", "r²SCAN": 7.19}, {"member": "Kr", "r²SCAN": 4.57}, {"member": "Xe", "note": "Its own record lists a doubt.", "r²SCAN": 3.01}]}, {"quantity": "the potential energy at the step with the greatest force on the projectile, in eV", "methods_and_checks": ["Single points in VASP on structures from one r²SCAN trajectory for each member, counted from the slab at rest and the projectile far away. All the methods share those structures, and what an impact leaves is partly chance, so their agreement doesn't make a jump between members a trend. No such energy has been checked against a measurement."], "members": [{"member": "H", "r²SCAN": 10.5, "r²SCAN+rVV10": 10.48, "PBEsol": 10.21, "RPBE": 10.6, "HSE06": 10.62}, {"member": "O", "note": "Its own record lists a doubt.", "r²SCAN": 10.31, "r²SCAN+rVV10": 10.24, "PBEsol": 9.41, "RPBE": 10.89}, {"member": "F", "r²SCAN": 11.99, "r²SCAN+rVV10": 11.9, "PBEsol": 10.99, "RPBE": 12.36}, {"member": "Ne", "r²SCAN": 12.73, "r²SCAN+rVV10": 12.64, "PBEsol": 12.13, "RPBE": 13.09}, {"member": "Cl", "note": "Its own record lists a doubt.", "r²SCAN": 11.79, "r²SCAN+rVV10": 11.64, "PBEsol": 10.91, "RPBE": 12.23}, {"member": "Ar", "r²SCAN": 11.91, "r²SCAN+rVV10": 11.76, "PBEsol": 11.07, "RPBE": 12.22}, {"member": "Kr", "r²SCAN": 9.05, "r²SCAN+rVV10": 8.87, "PBEsol": 8.28, "RPBE": 9.34}, {"member": "Xe", "note": "Its own record lists a doubt.", "r²SCAN": 8.06, "r²SCAN+rVV10": 7.84, "PBEsol": 7.22, "RPBE": 8.27}], "agreement": {"margin": 0.2, "all methods": {"on_each_member's_sign": {"agree": 8, "disagree": 0}, "on_each_pair's_order": {"agree": 24, "disagree": 1, "too_close_to_tell": 3}}, "r²SCAN+rVV10 against r²SCAN": {"on_each_member's_sign": {"agree": 8, "disagree": 0}, "on_each_pair's_order": {"agree": 24, "disagree": 0, "too_close_to_tell": 4}, "mean_difference": -0.121, "mean_absolute_difference_as_percent_of_the_mean_size": 1.1, "mean_absolute_difference_in_changes_between_members_as_percent_of_their_mean_size": 4.1}, "PBEsol against r²SCAN": {"on_each_member's_sign": {"agree": 8, "disagree": 0}, "on_each_pair's_order": {"agree": 24, "disagree": 0, "too_close_to_tell": 4}, "mean_difference": -0.765, "mean_absolute_difference_as_percent_of_the_mean_size": 7.1, "mean_absolute_difference_in_changes_between_members_as_percent_of_their_mean_size": 12.7}, "RPBE against r²SCAN": {"on_each_member's_sign": {"agree": 8, "disagree": 0}, "on_each_pair's_order": {"agree": 24, "disagree": 0, "too_close_to_tell": 4}, "mean_difference": 0.332, "mean_absolute_difference_as_percent_of_the_mean_size": 3.1, "mean_absolute_difference_in_changes_between_members_as_percent_of_their_mean_size": 9.0}}}, {"quantity": "the lasting energy of the relaxed slab and of all that left it, in eV", "methods_and_checks": ["Single points in VASP on structures from one r²SCAN trajectory for each member, counted from the slab at rest and the projectile far away. All the methods share those structures, and what an impact leaves is partly chance, so their agreement doesn't make a jump between members a trend. No such energy has been checked against a measurement. The periodic cells are small, which can change what leaves and the damage. Such cells were tested against much larger ones with Ar, on a learned potential. Where either cell lost an atom off its top, both lost as many in about 70%. The counts of broken bonds differed by 28% of their mean. Bonds are judged by distance."], "members": [{"member": "H", "note": "No bond is left broken or new."}, {"member": "O", "note": "One k-point couples the damage to its periodic images, so each method's value includes +0.00 eV, by which a shifted 2×2 mesh changes r²SCAN's on the same structures. Its own record lists a doubt.", "r²SCAN": -0.25, "r²SCAN+rVV10": -0.32, "PBEsol": -0.49, "RPBE": -0.13}, {"member": "F", "note": "One k-point couples the damage to its periodic images, so each method's value includes +0.02 eV, by which a shifted 2×2 mesh changes r²SCAN's on the same structures.", "r²SCAN": -1.41, "r²SCAN+rVV10": -1.47, "PBEsol": -2.1, "RPBE": -1.64}, {"member": "Ne", "note": "No bond is left broken or new."}, {"member": "Cl", "note": "It's left out, since something that couldn't get away along the normal was taken out. Its own record lists a doubt."}, {"member": "Ar", "note": "No bond is left broken or new."}, {"member": "Kr", "note": "No bond is left broken or new."}, {"member": "Xe", "note": "No bond is left broken or new. Its own record lists a doubt."}], "agreement": {"margin": 0.3, "all methods": {"on_each_member's_sign": {"agree": 1, "disagree": 0, "too_close_to_tell": 1}, "on_each_pair's_order": {"agree": 1, "disagree": 0}}, "r²SCAN+rVV10 against r²SCAN": {"on_each_member's_sign": {"agree": 1, "disagree": 0, "too_close_to_tell": 1}, "on_each_pair's_order": {"agree": 1, "disagree": 0}, "mean_difference": -0.065, "mean_absolute_difference_as_percent_of_the_mean_size": 7.8, "mean_absolute_difference_in_changes_between_members_as_percent_of_their_mean_size": 0.9}, "PBEsol against r²SCAN": {"on_each_member's_sign": {"agree": 1, "disagree": 0, "too_close_to_tell": 1}, "on_each_pair's_order": {"agree": 1, "disagree": 0}, "mean_difference": -0.465, "mean_absolute_difference_as_percent_of_the_mean_size": 56.0, "mean_absolute_difference_in_changes_between_members_as_percent_of_their_mean_size": 38.8}, "RPBE against r²SCAN": {"on_each_member's_sign": {"agree": 1, "disagree": 0, "too_close_to_tell": 1}, "on_each_pair's_order": {"agree": 1, "disagree": 0}, "mean_difference": -0.055, "mean_absolute_difference_as_percent_of_the_mean_size": 21.1, "mean_absolute_difference_in_changes_between_members_as_percent_of_their_mean_size": 30.2}}}]}